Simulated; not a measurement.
{"formula": "Ca3SiN3F", "space_group": "C2/c", "property": "elastic stiffness", "method": {"name": "r²SCAN, from the stresses under strains of about 1% with the atoms relaxed, at 0 K", "program": "dft", "known_error": "In our tests of r²SCAN on semiconductors and insulators without moments, the bulk modulus was typically 6% from the measured one (167 crystals), and the shear modulus 4%, mostly too high (57)."}, "notes": ["The constants are the independent ones, in Voigt's notation, with x along a and y in the plane of a and b.", "The first three moduli are a polycrystal's, as Hill's means of Reuss's and Voigt's bounds, and they give the sound speeds and the Debye temperature. The hydrostatic bulk modulus is a single crystal's, in the limit of zero pressure. The minimum conductivity is Cahill's estimate of what vibrations alone would carry in the same solid fully disordered, at high temperature, and isn't the crystal's.", "An elastically stable crystal can still have unstable vibrations.", "The remaining notes are on the crystal's structure and ground state.", "The gap in r²SCAN is typically 20 to 30% too narrow, by our tests."], "values": {"bulk_modulus_GPa": 96.9, "shear_modulus_GPa": 62.0, "young_modulus_GPa": 153, "poisson_ratio": 0.24, "elastically_stable": true, "elastic_constants_GPa": {"C11": 171, "C12": 41.2, "C13": 69.8, "C22": 190, "C23": 37.3, "C33": 221, "C44": 58.4, "C55": 68.2, "C66": 45.8, "C15": -12.0, "C25": -0.7, "C35": 0.1, "C46": -2.0}, "density_g_per_cm3": 3.18, "hydrostatic_bulk_modulus_GPa": 96.1, "bulk_modulus_bounds_GPa": [96.1, 97.8], "shear_modulus_bounds_GPa": [60.5, 63.5], "universal_anisotropy_index": 0.27, "bulk_over_shear_modulus": 1.56, "young_moduli_along_x_y_z_GPa": [143, 178, 190], "linear_compressibilities_along_x_y_z_per_TPa": [3.88, 3.9, 2.64], "longitudinal_sound_speed_km_per_s": 7.52, "transverse_sound_speed_km_per_s": 4.42, "mean_sound_speed_km_per_s": 4.9, "debye_temperature_K": 609, "minimum_lattice_thermal_conductivity_W_per_m_K": 1.6}, "structure": {"cell": {"a": 5.193, "b": 10.361, "c": 16.271, "beta": 91.38}, "sites": [["Ca", "8f", 0.2343, 0.0131, 0.312], ["Ca", "8f", 0.2355, 0.311, 0.8725], ["Ca", "8f", 0.2433, 0.3954, 0.4757], ["Si", "8f", 0.2357, 0.305, 0.3107], ["N", "4e", 0, 0.23, 0.25], ["N", "4e", 0, 0.7963, 0.25], ["N", "8f", 0.1957, 0.4681, 0.3362], ["N", "8f", 0.2374, 0.293, 0.6023], ["F", "8f", 0.2342, 0.1055, 0.9735]], "relaxed_in": "r²SCAN", "starting_structure": "a guess, made by putting other elements into another crystal's structure, and relaxing or resizing it with learned potentials"}, "ground_state": {"method": "r²SCAN", "program": "dft", "energy_above_hull_meV_per_atom": 0, "magnetic_order": "none"}, "run_times": {"this_property": ["r²SCAN relaxation in a fixed cell for the elastic constants, 9 runs (32 atoms, 48 k-points): from 21 s to 34 s (both of those: 5 steps) on 16 vCPUs (AMD EPYC), summing to 4.2 min."]}}